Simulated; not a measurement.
{"material": "F-43m CdSe(110) on P6₃/mmc AgAlO₂(10-10)", "family": "junctions of semiconductors and insulators", "design": {"substrate": "AgAlO2", "film": "CdSe F-43m", "fit": 1}, "method": "One abrupt interface between two stoichiometric slabs in vacuum, at 0 K, with the film strained to the substrate. Indices are on the axes of each space group's standard setting. Each crystal was relaxed beforehand in r²SCAN+rVV10 in VASP. The learned potential PET-MAD ranked its faces and endings, and with D3 chose the arrangement, and but for magnetic metals and some other magnets set the film's thinning and inner displacements and each slab's far face, which DFT holds as they are. r²SCAN+rVV10 in our DFT code (PAW, 480 eV, dipole correction) relaxed up to 6 Å on each side of the interface, and the same atoms of each slab alone, for up to three pairs of endings. The values are those of the pair with the highest work of separation less the cost of its two cuts, which is the potential's less what the bare slabs gain in DFT. Band edges are those of the unstrained bulk crystals in HSE06, plus any spin–orbit shift from r²SCAN in VASP, lined up by the atoms' potentials in each slab's middle, and followed to the interface along any field there.", "check_against_measurements": {"summary": "The valence offsets were compared with published measurements on 103 pairs, whatever face was measured, and the conduction offsets on 40, many of them derived from measured gaps. They were 0.91 and 0.93 eV off (root mean square). Half of the valence offsets were within 0.38 eV, but 19 missed by over 1 eV, and the worst by 3.9 eV. Sorted afterwards, those with a face that is said to be made neutral by a partly filled plane, or with a warning of a field, did no better than predicting no change, and those with a gap of over 6 eV were about 1.2 eV off. The work and the dipole are unchecked. About a fifth of the library was added after this comparison: most of its magnets, ordered alloys and semimetals, every crystal of over 24 atoms, and those with Pr, Nd or a noble gas.", "properties": {"valence offset": {"bar": "missed, with a mean error in a change of 0.92 eV, against a bar of 0.35 and 1.76 for predicting no change", "least_change_taken_as_resolved": "0.95 eV"}, "conduction offset": {"bar": "missed, with a mean error in a change of 0.70 eV, against a bar of 0.35 and 1.42 for predicting no change", "least_change_taken_as_resolved": "0.95 eV"}}}, "known_limit": "Our DFT code often warns that a k-mesh, which is shifted off Γ, lacks the crystal's symmetry. For 107 bulk crystals with that warning, the HSE06 gaps were within 0.1 eV of VASP's. Its effect on the slabs is untested.", "warnings": ["Nothing tests how far the two crystals would react in time, or whether this interface could be grown. Other faces, endings or oxygen contents can give very different values."], "caution": "Some of these results are doubtful; see the notes after them.", "substrate": {"formula": "AgAlO2", "space_group": "P6_3/mmc", "lattice_lengths_A": [2.869, 2.869, 12.224], "face": "(10-10)", "cells_in_the_ending": 1, "outer_planes_before_relaxing": "AgO₂, Al₂ at 0.8 Å, AgO₂ at 1.7 Å, AgO₂ at 2.5 Å", "on_the_relaxed_bare_face": "each element's outermost atom lies at a depth of 0.0 Å for Ag, 0.2 Å for O and 1.0 Å for Al", "hse06_gap_eV": 2.88, "r2scan_rvv10_gap_without_spin_orbit_coupling_eV": 1.92, "spin_orbit_coupling_included": true, "bare_ionisation_energy_eV": 6.54, "bare_electron_affinity_eV": 3.66}, "film": {"formula": "CdSe", "space_group": "F-43m", "lattice_lengths_A": [6.111, 6.111, 6.111], "face": "(110)", "cells_in_the_ending": 1, "outer_planes_before_relaxing": "CdSe, CdSe at 2.2 Å", "on_the_relaxed_bare_face": "each element's outermost atom lies at a depth of 0.0 Å for Se and 0.7 Å for Cd", "note": "The lattice lengths are the unstrained crystal's, and the bare levels the strained film's.", "hse06_gap_eV": 1.39, "r2scan_rvv10_gap_without_spin_orbit_coupling_eV": 1.01, "spin_orbit_coupling_included": true, "bare_ionisation_energy_eV": 6.16, "bare_electron_affinity_eV": 4.77}, "fit": "4 cells of CdSe(110) on 3 of AgAlO₂(10-10), with [1-10] along [1-210], in 105.2 Å² and 280 atoms; the film is strained by +0.0% and −0.4% in the plane and +0.1% along its normal", "values": {"valence_offset_eV": 0.83, "conduction_offset_eV": -0.65, "work_of_separation_J_per_m2": 0.62, "shortest_distance_across_A": 2.16, "interface_dipole_eV": 0.45, "alignment": "straddling (type I), with the lower conduction edge in CdSe and the higher valence edge in CdSe"}, "standard_errors": {}, "definitions": {"valence_offset_eV": "The film's valence edge less the substrate's.", "conduction_offset_eV": "The film's conduction edge less the substrate's.", "work_of_separation_J_per_m2": "The energy to part the interface into two relaxed slabs, with the film still strained.", "shortest_distance_across_A": "The shortest distance between an atom of the substrate and one of the film.", "interface_dipole_eV": "How far joining raises the film's levels against the substrate's, from where a common vacuum level puts them."}, "search": ["the learned potential PET-MAD, with D3's dispersion, relaxed 32 placings, and has a work of separation of 0.62 J/m² for this one", "AgAlO₂ ends, before relaxing and in one cell of its face, in AgO₂, Al₂ at 0.8 Å, AgO₂ at 1.7 Å, AgO₂ at 2.5 Å", "CdSe ends, before relaxing and in one cell of its face, in CdSe, CdSe at 2.2 Å"], "other_endings": [], "bonding": "shortest distance across 2.16 Å (Cd–O, the film's atom first); contacts within 1.17 times their covalent radii and 0.7 Å of both atoms' shortest: Cd–O 3.8 per nm² at 2.16–2.40 Å, Se–Ag 4.8 per nm² at 2.60–3.03 Å, Cd–Al 1.0 per nm² at 3.09 Å", "structure": {"cell_A": [[8.608, 0.0, 0.0], [0.0, 12.224, 0.0], [0.0, 0.0, 56.0]], "symbols": "Ag O O Al Al Ag O O Ag O O Al Al Ag O O Ag O O Al Al Ag O O Ag O O Al Al Ag O O Ag O O Al Al Ag O O Ag O O Al Al Ag O O Ag O O Al Al Ag O O Ag O O Al Al Ag O O Ag O O Al Al Ag O O Ag O O Al Al Ag O O Ag O O Al Al Ag O O Ag O O Al Al Ag O O Ag O O Al Al Ag O O Ag O O Al Al Ag O O Ag O O Al Al Ag O O Ag O O Al Al Ag O O Ag O O Al Al Ag O O Ag O O Al Al Ag O O Ag O O Al Al Ag O O Ag O O Al Al Ag O O Ag O O Al Al Ag O O Ag O O Al Al Ag O O Ag O O Al Al Ag O O Ag O O Al Al Ag O O Cd Se Cd Se Cd Se Cd Se Cd Se Cd Se Cd Se Cd Se Cd Se Cd Se Cd Se Cd Se Cd Se Cd Se Cd Se Cd Se Cd Se Cd Se Cd Se Cd Se Cd Se Cd Se Cd Se Cd Se Cd Se Cd Se Cd Se Cd Se Cd Se Cd Se Cd Se Cd Se Cd Se Cd Se Cd Se Cd Se Cd Se Cd Se Cd Se Cd Se Cd Se Cd Se Cd Se Cd Se", "substrate_atoms": 192, "positions_from_the_learned_potential_A": [[0.0, 3.05, 6.53], [8.61, 0.95, 6.71], [8.61, 5.16, 6.71], [1.43, 0.21, 7.54], [1.43, 5.9, 7.54], [2.87, 9.17, 8.25], [2.87, 11.29, 8.25], [2.87, 7.04, 8.25], [1.43, 3.05, 9.12], [1.43, 0.96, 9.23], [1.43, 5.15, 9.23], [8.61, 12.2, 10.0], [8.61, 6.13, 10.0], [1.44, 9.17, 10.78], [1.43, 11.25, 10.81], [1.43, 7.08, 10.81], [0.0, 3.06, 11.63], [0.0, 0.94, 11.65], [8.61, 5.17, 11.65], [1.43, 0.0, 12.48], [1.43, 6.11, 12.48], [2.87, 9.17, 13.3], [2.87, 11.27, 13.3], [2.87, 7.07, 13.3], [1.43, 3.06, 14.13], [1.43, 0.95, 14.13], [1.43, 5.16, 14.13], [0.0, 0.0, 14.96], [0.0, 6.11, 14.96], [1.43, 9.17, 15.79], [1.43, 11.27, 15.79], [1.43, 7.07, 15.79], [0.0, 3.06, 16.62], [0.0, 0.95, 16.62], [0.0, 5.16, 16.62], [1.43, 0.0, 17.44], [1.43, 6.11, 17.44], [2.87, 9.17, 18.27], [2.87, 11.27, 18.27], [2.87, 7.07, 18.27], [1.43, 3.06, 19.1], [1.43, 0.95, 19.1], [1.43, 5.16, 19.1], [0.0, 0.0, 19.93], [0.0, 6.11, 19.93], [1.43, 9.17, 20.77], [1.43, 11.27, 20.75], [1.43, 7.06, 20.77], [0.0, 3.05, 21.65], [0.0, 0.94, 21.6], [0.0, 5.16, 21.59], [1.43, 0.01, 22.39], [1.43, 6.08, 22.39], [2.86, 9.16, 23.31], [2.87, 11.24, 23.17], [2.85, 7.08, 23.19], [1.44, 3.03, 24.24], [1.43, 0.93, 24.09], [1.45, 5.12, 24.04], [0.01, 12.1, 24.88], [0.01, 6.08, 24.89], [1.34, 8.97, 25.93], [1.49, 11.41, 25.76], [1.49, 6.68, 25.88], [2.87, 3.05, 6.53], [2.87, 0.95, 6.71], [2.87, 5.16, 6.71], [4.3, 0.21, 7.54], [4.3, 5.9, 7.54], [5.74, 9.17, 8.25], [5.74, 11.29, 8.25], [5.74, 7.04, 8.25], [4.3, 3.05, 9.12], [4.3, 0.96, 9.23], [4.3, 5.15, 9.23], [2.87, 12.2, 10.0], [2.87, 6.13, 10.0], [4.3, 9.17, 10.78], [4.3, 11.25, 10.81], [4.3, 7.08, 10.81], [2.87, 3.06, 11.63], [2.87, 0.94, 11.65], [2.87, 5.17, 11.65], [4.3, 0.0, 12.48], [4.3, 6.11, 12.48], [5.74, 9.17, 13.3], [5.74, 11.27, 13.3], [5.74, 7.07, 13.3], [4.3, 3.06, 14.13], [4.3, 0.95, 14.13], [4.3, 5.16, 14.13], [2.87, 0.0, 14.96], [2.87, 6.11, 14.96], [4.3, 9.17, 15.79], [4.3, 11.27, 15.79], [4.3, 7.07, 15.79], [2.87, 3.06, 16.62], [2.87, 0.95, 16.62], [2.87, 5.16, 16.62], [4.3, 0.0, 17.44], [4.3, 6.11, 17.44], [5.74, 9.17, 18.27], [5.74, 11.27, 18.27], [5.74, 7.07, 18.27], [4.3, 3.06, 19.1], [4.3, 0.95, 19.1], [4.3, 5.16, 19.1], [2.87, 0.0, 19.93], [2.87, 6.11, 19.93], [4.3, 9.17, 20.77], [4.31, 11.27, 20.75], [4.31, 7.07, 20.76], [2.88, 3.05, 21.66], [2.87, 0.95, 21.59], [2.87, 5.16, 21.58], [4.31, 0.01, 22.38], [4.31, 6.09, 22.38], [5.75, 9.16, 23.29], [5.74, 11.24, 23.23], [5.76, 7.08, 23.22], [4.31, 3.05, 24.27], [4.3, 0.94, 24.08], [4.31, 5.16, 24.05], [2.87, 12.1, 24.78], [2.9, 6.21, 24.8], [4.34, 9.12, 25.83], [4.25, 11.42, 25.75], [4.3, 6.95, 25.69], [5.74, 3.05, 6.53], [5.74, 0.95, 6.71], [5.74, 5.16, 6.71], [7.17, 0.21, 7.54], [7.17, 5.9, 7.54], [0.0, 9.17, 8.25], [8.61, 11.29, 8.25], [8.61, 7.04, 8.25], [7.17, 3.05, 9.12], [7.17, 0.96, 9.23], [7.17, 5.15, 9.23], [5.74, 12.2, 10.0], [5.74, 6.13, 10.0], [7.17, 9.17, 10.78], [7.17, 11.25, 10.81], [7.17, 7.08, 10.81], [5.74, 3.06, 11.63], [5.74, 0.94, 11.65], [5.74, 5.17, 11.65], [7.17, 0.0, 12.48], [7.17, 6.11, 12.48], [8.61, 9.17, 13.3], [8.61, 11.27, 13.3], [8.61, 7.07, 13.3], [7.17, 3.06, 14.13], [7.17, 0.95, 14.13], [7.17, 5.16, 14.13], [5.74, 0.0, 14.96], [5.74, 6.11, 14.96], [7.17, 9.17, 15.79], [7.17, 11.27, 15.79], [7.17, 7.07, 15.79], [5.74, 3.06, 16.62], [5.74, 0.95, 16.62], [5.74, 5.16, 16.62], [7.17, 0.0, 17.44], [7.17, 6.11, 17.44], [8.61, 9.17, 18.27], [8.61, 11.27, 18.27], [8.61, 7.07, 18.27], [7.17, 3.06, 19.1], [7.17, 0.95, 19.1], [7.17, 5.16, 19.1], [5.74, 0.0, 19.93], [5.74, 6.11, 19.93], [7.18, 9.17, 20.77], [7.17, 11.27, 20.76], [7.18, 7.06, 20.77], [5.73, 3.05, 21.65], [5.74, 0.94, 21.59], [5.74, 5.16, 21.58], [7.17, 0.01, 22.41], [7.18, 6.08, 22.4], [8.6, 9.14, 23.33], [8.6, 11.23, 23.25], [0.0, 7.06, 23.3], [7.18, 3.03, 24.2], [7.17, 0.94, 24.06], [7.17, 5.12, 24.04], [5.72, 12.12, 24.86], [5.71, 6.19, 24.83], [7.06, 8.49, 27.08], [7.16, 11.58, 25.85], [7.15, 6.59, 25.93], [6.74, 4.6, 48.74], [0.28, 3.37, 49.47], [0.28, 2.01, 47.24], [6.73, 0.47, 47.07], [6.73, 5.04, 44.92], [0.28, 3.5, 45.0], [0.27, 2.02, 42.8], [6.73, 0.49, 42.8], [6.73, 5.08, 40.64], [0.27, 3.54, 40.64], [0.27, 2.02, 38.48], [6.73, 0.49, 38.48], [6.73, 5.08, 36.31], [0.27, 3.54, 36.31], [0.27, 2.02, 34.15], [6.73, 0.49, 34.15], [6.77, 4.94, 32.08], [0.33, 3.46, 31.93], [0.35, 2.23, 29.53], [6.74, 0.82, 29.86], [6.77, 5.03, 27.67], [0.26, 3.5, 27.18], [6.74, 10.71, 48.74], [0.28, 9.49, 49.47], [0.28, 8.12, 47.24], [6.73, 6.58, 47.07], [6.73, 11.15, 44.92], [0.28, 9.61, 45.0], [0.27, 8.13, 42.8], [6.73, 6.6, 42.8], [6.73, 11.19, 40.64], [0.27, 9.65, 40.64], [0.27, 8.13, 38.48], [6.73, 6.6, 38.48], [6.73, 11.19, 36.31], [0.27, 9.65, 36.31], [0.27, 8.13, 34.15], [6.73, 6.6, 34.15], [6.67, 11.3, 31.89], [0.24, 9.78, 32.1], [0.29, 7.96, 30.21], [6.77, 6.44, 29.91], [7.07, 11.31, 27.99], [0.51, 9.69, 28.3], [2.43, 4.6, 48.74], [4.58, 3.37, 49.47], [4.58, 2.01, 47.24], [2.43, 0.47, 47.07], [2.43, 5.04, 44.92], [4.58, 3.5, 45.0], [4.58, 2.02, 42.8], [2.43, 0.49, 42.8], [2.43, 5.08, 40.64], [4.58, 3.54, 40.64], [4.58, 2.02, 38.48], [2.43, 0.49, 38.48], [2.43, 5.08, 36.31], [4.58, 3.54, 36.31], [4.58, 2.02, 34.15], [2.43, 0.49, 34.15], [2.48, 4.95, 32.08], [4.61, 3.45, 31.92], [4.55, 2.31, 29.45], [2.49, 0.65, 29.66], [2.25, 5.22, 27.63], [4.5, 3.72, 27.2], [2.43, 10.71, 48.74], [4.58, 9.49, 49.47], [4.58, 8.12, 47.24], [2.43, 6.58, 47.07], [2.43, 11.15, 44.92], [4.58, 9.61, 45.0], [4.58, 8.13, 42.8], [2.43, 6.6, 42.8], [2.43, 11.19, 40.64], [4.58, 9.65, 40.64], [4.58, 8.13, 38.48], [2.43, 6.6, 38.48], [2.43, 11.19, 36.31], [4.58, 9.65, 36.31], [4.58, 8.13, 34.15], [2.43, 6.6, 34.15], [2.41, 11.33, 31.85], [4.54, 9.73, 32.08], [4.6, 7.92, 30.14], [2.43, 6.48, 29.92], [2.76, 11.12, 27.7], [4.95, 9.72, 28.33]], "relaxed_positions_A": [[0.0, 3.05, 6.53], [8.61, 0.95, 6.71], [8.61, 5.16, 6.71], [1.43, 0.21, 7.54], [1.43, 5.9, 7.54], [2.87, 9.17, 8.25], [2.87, 11.29, 8.25], [2.87, 7.04, 8.25], [1.43, 3.05, 9.12], [1.43, 0.96, 9.23], [1.43, 5.15, 9.23], [8.61, 12.2, 10.0], [8.61, 6.13, 10.0], [1.44, 9.17, 10.78], [1.43, 11.25, 10.81], [1.43, 7.08, 10.81], [0.0, 3.06, 11.63], [0.0, 0.94, 11.65], [8.61, 5.17, 11.65], [1.43, 0.0, 12.48], [1.43, 6.11, 12.48], [2.87, 9.17, 13.3], [2.87, 11.27, 13.3], [2.87, 7.07, 13.3], [1.43, 3.06, 14.13], [1.43, 0.95, 14.13], [1.43, 5.16, 14.13], [0.0, 0.0, 14.96], [0.0, 6.11, 14.96], [1.43, 9.17, 15.79], [1.43, 11.27, 15.79], [1.43, 7.07, 15.79], [0.0, 3.06, 16.62], [0.0, 0.95, 16.62], [0.0, 5.16, 16.62], [1.43, 0.0, 17.44], [1.43, 6.11, 17.44], [2.87, 9.17, 18.27], [2.87, 11.27, 18.27], [2.87, 7.07, 18.27], [1.43, 3.06, 19.1], [1.43, 0.95, 19.1], [1.43, 5.16, 19.1], [0.0, 0.0, 19.93], [0.0, 6.11, 19.93], [1.43, 9.17, 20.79], [1.43, 11.27, 20.75], [1.43, 7.06, 20.76], [0.0, 3.05, 21.64], [-0.0, 0.94, 21.59], [0.0, 5.16, 21.58], [1.43, 0.0, 22.39], [1.43, 6.08, 22.39], [2.86, 9.16, 23.34], [2.87, 11.24, 23.17], [2.85, 7.07, 23.19], [1.43, 3.02, 24.22], [1.43, 0.94, 24.07], [1.45, 5.11, 24.03], [0.01, 12.11, 24.88], [0.01, 6.06, 24.89], [1.34, 8.94, 25.95], [1.49, 11.43, 25.76], [1.48, 6.66, 25.88], [2.87, 3.05, 6.53], [2.87, 0.95, 6.71], [2.87, 5.16, 6.71], [4.3, 0.21, 7.54], [4.3, 5.9, 7.54], [5.74, 9.17, 8.25], [5.74, 11.29, 8.25], [5.74, 7.04, 8.25], [4.3, 3.05, 9.12], [4.3, 0.96, 9.23], [4.3, 5.15, 9.23], [2.87, 12.2, 10.0], [2.87, 6.13, 10.0], [4.3, 9.17, 10.78], [4.3, 11.25, 10.81], [4.3, 7.08, 10.81], [2.87, 3.06, 11.63], [2.87, 0.94, 11.65], [2.87, 5.17, 11.65], [4.3, 0.0, 12.48], [4.3, 6.11, 12.48], [5.74, 9.17, 13.3], [5.74, 11.27, 13.3], [5.74, 7.07, 13.3], [4.3, 3.06, 14.13], [4.3, 0.95, 14.13], [4.3, 5.16, 14.13], [2.87, 0.0, 14.96], [2.87, 6.11, 14.96], [4.3, 9.17, 15.79], [4.3, 11.27, 15.79], [4.3, 7.07, 15.79], [2.87, 3.06, 16.62], [2.87, 0.95, 16.62], [2.87, 5.16, 16.62], [4.3, 0.0, 17.44], [4.3, 6.11, 17.44], [5.74, 9.17, 18.27], [5.74, 11.27, 18.27], [5.74, 7.07, 18.27], [4.3, 3.06, 19.1], [4.3, 0.95, 19.1], [4.3, 5.16, 19.1], [2.87, 0.0, 19.93], [2.87, 6.11, 19.93], [4.3, 9.17, 20.78], [4.31, 11.27, 20.75], [4.31, 7.07, 20.76], [2.87, 3.05, 21.66], [2.87, 0.95, 21.58], [2.87, 5.16, 21.57], [4.31, 0.01, 22.39], [4.31, 6.09, 22.38], [5.74, 9.15, 23.32], [5.74, 11.24, 23.23], [5.77, 7.07, 23.22], [4.31, 3.04, 24.27], [4.3, 0.94, 24.07], [4.3, 5.14, 24.04], [2.87, 12.11, 24.78], [2.9, 6.2, 24.8], [4.33, 9.1, 25.85], [4.25, 11.42, 25.74], [4.3, 6.94, 25.68], [5.74, 3.05, 6.53], [5.74, 0.95, 6.71], [5.74, 5.16, 6.71], [7.17, 0.21, 7.54], [7.17, 5.9, 7.54], [0.0, 9.17, 8.25], [8.61, 11.29, 8.25], [8.61, 7.04, 8.25], [7.17, 3.05, 9.12], [7.17, 0.96, 9.23], [7.17, 5.15, 9.23], [5.74, 12.2, 10.0], [5.74, 6.13, 10.0], [7.17, 9.17, 10.78], [7.17, 11.25, 10.81], [7.17, 7.08, 10.81], [5.74, 3.06, 11.63], [5.74, 0.94, 11.65], [5.74, 5.17, 11.65], [7.17, 0.0, 12.48], [7.17, 6.11, 12.48], [8.61, 9.17, 13.3], [8.61, 11.27, 13.3], [8.61, 7.07, 13.3], [7.17, 3.06, 14.13], [7.17, 0.95, 14.13], [7.17, 5.16, 14.13], [5.74, 0.0, 14.96], [5.74, 6.11, 14.96], [7.17, 9.17, 15.79], [7.17, 11.27, 15.79], [7.17, 7.07, 15.79], [5.74, 3.06, 16.62], [5.74, 0.95, 16.62], [5.74, 5.16, 16.62], [7.17, 0.0, 17.44], [7.17, 6.11, 17.44], [8.61, 9.17, 18.27], [8.61, 11.27, 18.27], [8.61, 7.07, 18.27], [7.17, 3.06, 19.1], [7.17, 0.95, 19.1], [7.17, 5.16, 19.1], [5.74, 0.0, 19.93], [5.74, 6.11, 19.93], [7.18, 9.17, 20.79], [7.17, 11.27, 20.76], [7.18, 7.06, 20.77], [5.73, 3.05, 21.65], [5.74, 0.94, 21.59], [5.74, 5.16, 21.58], [7.17, 0.0, 22.41], [7.18, 6.08, 22.4], [8.6, 9.14, 23.36], [8.6, 11.23, 23.25], [-0.0, 7.05, 23.31], [7.17, 3.02, 24.18], [7.17, 0.94, 24.05], [7.17, 5.1, 24.04], [5.72, 12.11, 24.86], [5.71, 6.17, 24.83], [7.05, 8.52, 27.0], [7.16, 11.59, 25.85], [7.15, 6.57, 25.93], [6.74, 4.61, 48.75], [0.29, 3.39, 49.48], [0.29, 2.02, 47.25], [6.74, 0.49, 47.08], [6.74, 5.05, 44.92], [0.28, 3.51, 45.01], [0.28, 2.03, 42.81], [6.73, 0.5, 42.81], [6.73, 5.09, 40.65], [0.28, 3.55, 40.65], [0.28, 2.03, 38.49], [6.73, 0.5, 38.48], [6.73, 5.09, 36.32], [0.28, 3.55, 36.32], [0.28, 2.03, 34.16], [6.73, 0.5, 34.16], [6.77, 4.95, 32.1], [0.34, 3.48, 31.94], [0.37, 2.24, 29.55], [6.75, 0.84, 29.88], [6.76, 5.03, 27.68], [0.26, 3.49, 27.19], [6.74, 10.72, 48.75], [0.29, 9.5, 49.48], [0.29, 8.13, 47.25], [6.74, 6.6, 47.08], [6.74, 11.16, 44.92], [0.28, 9.62, 45.01], [0.28, 8.15, 42.81], [6.73, 6.61, 42.81], [6.73, 11.2, 40.65], [0.28, 9.67, 40.65], [0.28, 8.15, 38.49], [6.73, 6.61, 38.48], [6.73, 11.2, 36.32], [0.28, 9.67, 36.32], [0.28, 8.15, 34.16], [6.73, 6.61, 34.16], [6.67, 11.31, 31.91], [0.25, 9.79, 32.11], [0.28, 7.97, 30.22], [6.78, 6.44, 29.91], [7.05, 11.35, 28.0], [0.49, 9.7, 28.28], [2.44, 4.61, 48.75], [4.59, 3.39, 49.48], [4.59, 2.02, 47.25], [2.44, 0.49, 47.08], [2.43, 5.05, 44.92], [4.59, 3.51, 45.01], [4.58, 2.03, 42.81], [2.43, 0.5, 42.81], [2.43, 5.09, 40.65], [4.58, 3.55, 40.65], [4.58, 2.03, 38.49], [2.43, 0.5, 38.48], [2.43, 5.09, 36.32], [4.58, 3.55, 36.32], [4.58, 2.03, 34.16], [2.43, 0.5, 34.16], [2.48, 4.98, 32.09], [4.61, 3.47, 31.93], [4.55, 2.32, 29.49], [2.49, 0.65, 29.67], [2.23, 5.22, 27.65], [4.48, 3.73, 27.22], [2.44, 10.72, 48.75], [4.59, 9.5, 49.48], [4.59, 8.13, 47.25], [2.44, 6.6, 47.08], [2.43, 11.16, 44.92], [4.59, 9.62, 45.01], [4.58, 8.15, 42.81], [2.43, 6.61, 42.81], [2.43, 11.2, 40.65], [4.58, 9.67, 40.65], [4.58, 8.15, 38.49], [2.43, 6.61, 38.48], [2.43, 11.2, 36.32], [4.58, 9.67, 36.32], [4.58, 8.15, 34.16], [2.43, 6.61, 34.16], [2.42, 11.34, 31.88], [4.54, 9.74, 32.08], [4.61, 7.93, 30.16], [2.43, 6.5, 29.92], [2.76, 11.1, 27.7], [4.97, 9.72, 28.33]], "largest_force_eV_per_A": 0.034}, "notes_on_the_results": {"warnings": ["The joined cell has rearranged, moving an atom of Ag in AgAlO₂ by 1.4 Å, and another search could end elsewhere.", "The crystals have begun to react or mix, and the values include that. These atoms have lost at least half of their shortest bonds to their own crystal, and are bonded to the other: 1 Ag of AgAlO₂ (from O to Se)."]}, "run_times": ["structure search with the learned potential PET-MAD and D3 (280 atoms): 664 s on 16 vCPUs (Intel Xeon).", "r²SCAN+rVV10 potentials and edges of a bulk crystal in our DFT code, 2 runs (2 to 8 atoms): 3 to 6 s each on 16 vCPUs (AMD EPYC, Intel Xeon).", "HSE06 band edges of a bulk crystal in our DFT code, 2 runs (2 to 8 atoms): 8 to 11 s each on 16 vCPUs (AMD EPYC, Intel Xeon).", "r²SCAN+rVV10 relaxation of a slab in our DFT code, 3 runs (88 to 280 atoms): 109 to 1,763 s each on 16 vCPUs (AMD EPYC, Intel Xeon).", "r²SCAN+rVV10 single point of a slab in our DFT code (280 atoms): 708 s on 60 vCPUs (Intel Xeon).", "r²SCAN+rVV10 single point of a slab in our DFT code, 2 runs (88 to 192 atoms): 130 to 214 s each on 16 vCPUs (AMD EPYC, Intel Xeon)."]}